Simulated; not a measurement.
{"series": "Local modes of H_i–O_i in α-Al₂O₃, by charge", "what_changes": "the charge", "about": "These values are gathered from the members' own records, and the series may have further members that aren't given here. A pair of members is compared in the methods that have both. The methods disagree on it if two put it in opposite orders, each by more than any stated margin, and it's otherwise too close to tell if one is within that margin. Signs are counted likewise. A percentage is null where the mean size is within the margin. Agreement between methods doesn't show that they're right.", "quantities": [{"quantity": "the harmonic wavenumber of the highest local vibrational mode of the defect's light atoms and their neighbours, in cm⁻¹", "methods_and_checks": ["Plane-wave PAW DFT in VASP, by finite displacements, in cells of 64 to 224 sites. Each method relaxes the defect itself, on one fixed lattice. A mode counts as local only outside the host's phonon bands, so a defect with none may still vibrate faster than one whose mode lies in a gap between them. Another method's value is for the mode that is highest in r²SCAN, though it may not be that method's own highest. It's r²SCAN's value times their ratio, which may be from a smaller cell or fewer k-points. A small v is a vacancy. For modes of H, r²SCAN passed a check against 43 measured lines, mostly stretches, in Si, Ge, III–V and II–VI compounds and oxides. Taking the anharmonic fundamental where one is given, it was 3.3% off on average and 12% at worst, and its changes between defects in one host were 15% off, with the right sign in all 61 that were over 3%. Ten of those stretches have only a harmonic value, which was 5% too high on average. With the same anharmonic shifts, HSE06 was about 4% off (mostly too high), PBEsol 6% (mostly too low) and RPBE 3%."], "members": [{"member": "-1", "note": "In r²SCAN it lies 246% above the host's phonon bands. The light atom with the largest share is H (94%), which is nearest to O at 0.99 Å.", "r²SCAN": 3038.0, "HSE06": 3097.0, "PBEsol": 2781.0, "RPBE": 2951.0}, {"member": "+1", "note": "In r²SCAN it lies 152% above the host's phonon bands. The light atom with the largest share is H (92%), which is nearest to O at 1.05 Å.", "r²SCAN": 2206.0, "HSE06": 2332.0, "PBEsol": 1916.0, "RPBE": 2071.0}], "agreement": {"margin": 10.0, "all methods": {"on_each_member's_sign": {"agree": 2, "disagree": 0}, "on_each_pair's_order": {"agree": 1, "disagree": 0}}, "HSE06 against r²SCAN": {"on_each_member's_sign": {"agree": 2, "disagree": 0}, "on_each_pair's_order": {"agree": 1, "disagree": 0}, "mean_difference": 92.5, "mean_absolute_difference_as_percent_of_the_mean_size": 3.5, "mean_absolute_difference_in_changes_between_members_as_percent_of_their_mean_size": 8.1}, "PBEsol against r²SCAN": {"on_each_member's_sign": {"agree": 2, "disagree": 0}, "on_each_pair's_order": {"agree": 1, "disagree": 0}, "mean_difference": -274.0, "mean_absolute_difference_as_percent_of_the_mean_size": 10.4, "mean_absolute_difference_in_changes_between_members_as_percent_of_their_mean_size": 4.0}, "RPBE against r²SCAN": {"on_each_member's_sign": {"agree": 2, "disagree": 0}, "on_each_pair's_order": {"agree": 1, "disagree": 0}, "mean_difference": -111.0, "mean_absolute_difference_as_percent_of_the_mean_size": 4.2, "mean_absolute_difference_in_changes_between_members_as_percent_of_their_mean_size": 5.8}}}]}